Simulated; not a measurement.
{"material": "I-42d AgAlSe₂(101) on Pbam PbZrO₃(001)", "family": "junctions of semiconductors and insulators", "design": {"substrate": "PbZrO3", "film": "AgAlSe2", "fit": 1}, "method": "One abrupt interface between two stoichiometric slabs in vacuum, at 0 K, with the film strained to the substrate. Indices are on the axes of each space group's standard setting. Each crystal was relaxed beforehand in r²SCAN+rVV10 in VASP. The learned potential PET-MAD ranked its faces and endings, and with D3 chose the arrangement, and but for magnetic metals and some other magnets set the film's thinning and inner displacements and each slab's far face, which DFT holds as they are. r²SCAN+rVV10 in our DFT code (PAW, 480 eV, dipole correction) relaxed up to 6 Å on each side of the interface, and the same atoms of each slab alone, for up to three pairs of endings. The values are those of the pair with the highest work of separation less the cost of its two cuts, which is the potential's less what the bare slabs gain in DFT. Band edges are those of the unstrained bulk crystals in HSE06, plus any spin–orbit shift from r²SCAN in VASP, lined up by the atoms' potentials in each slab's middle, and followed to the interface along any field there.", "check_against_measurements": {"summary": "The valence offsets were compared with published measurements on 103 pairs, whatever face was measured, and the conduction offsets on 40, many of them derived from measured gaps. They were 0.91 and 0.93 eV off (root mean square). Half of the valence offsets were within 0.38 eV, but 19 missed by over 1 eV, and the worst by 3.9 eV. Sorted afterwards, those with a face that is said to be made neutral by a partly filled plane, or with a warning of a field, did no better than predicting no change, and those with a gap of over 6 eV were about 1.2 eV off. The work and the dipole are unchecked. About a fifth of the library was added after this comparison: most of its magnets, ordered alloys and semimetals, every crystal of over 24 atoms, and those with Pr, Nd or a noble gas.", "properties": {"valence offset": {"bar": "missed, with a mean error in a change of 0.92 eV, against a bar of 0.35 and 1.76 for predicting no change", "least_change_taken_as_resolved": "0.95 eV"}, "conduction offset": {"bar": "missed, with a mean error in a change of 0.70 eV, against a bar of 0.35 and 1.42 for predicting no change", "least_change_taken_as_resolved": "0.95 eV"}}}, "known_limit": "Our DFT code often warns that a k-mesh, which is shifted off Γ, lacks the crystal's symmetry. For 107 bulk crystals with that warning, the HSE06 gaps were within 0.1 eV of VASP's. Its effect on the slabs is untested.", "warnings": ["Only those faces of PbZrO₃ that have small cells were tried, so it may have one of lower energy.", "Nothing tests how far the two crystals would react in time, or whether this interface could be grown. Other faces, endings or oxygen contents can give very different values."], "substrate": {"formula": "PbZrO3", "space_group": "Pbam", "lattice_lengths_A": [5.88, 11.804, 8.193], "face": "(001)", "cells_in_the_ending": 1, "outer_planes_before_relaxing": "O₄, Zr₄O₄ at 0.5 Å, Pb₄O₄ at 2.4 Å", "on_the_relaxed_bare_face": "each element's outermost atom lies at a depth of 0.0 Å for O, 0.4 Å for Zr and 2.2 Å for Pb", "hse06_gap_eV": 3.53, "r2scan_rvv10_gap_without_spin_orbit_coupling_eV": 3.12, "spin_orbit_coupling_included": true, "bare_ionisation_energy_eV": 5.81, "bare_electron_affinity_eV": 2.28}, "film": {"formula": "AgAlSe2", "space_group": "I-42d", "lattice_lengths_A": [5.976, 5.976, 10.875], "face": "(101)", "cells_in_the_ending": 1, "outer_planes_before_relaxing": "Se, Al at 0.5 Å, Se at 1.1 Å, Al at 1.8 Å", "on_the_relaxed_bare_face": "each element's outermost atom lies at a depth of 0.0 Å for Se, 1.1 Å for Al and 3.1 Å for Ag", "note": "The lattice lengths are the unstrained crystal's, and the bare levels the strained film's.", "hse06_gap_eV": 2.31, "r2scan_rvv10_gap_without_spin_orbit_coupling_eV": 1.78, "spin_orbit_coupling_included": true, "bare_ionisation_energy_eV": 6.31, "bare_electron_affinity_eV": 3.99}, "fit": "2 cells of AgAlSe₂(101) on 1 of PbZrO₃(001), with [010] along [100], in 69.4 Å² and 184 atoms; the film is strained by −1.6% and −4.9% in the plane and +3.3% along its normal", "values": {"valence_offset_eV": 1.54, "conduction_offset_eV": 0.32, "work_of_separation_J_per_m2": 1.37, "shortest_distance_across_A": 1.76, "interface_dipole_eV": 2.03, "alignment": "staggered (type II), with the lower conduction edge in PbZrO₃ and the higher valence edge in AgAlSe₂"}, "standard_errors": {"work_of_separation_J_per_m2": 0.01, "valence_offset_eV": 0.01, "conduction_offset_eV": 0.01}, "definitions": {"valence_offset_eV": "The film's valence edge less the substrate's.", "conduction_offset_eV": "The film's conduction edge less the substrate's.", "work_of_separation_J_per_m2": "The energy to part the interface into two relaxed slabs, with the film still strained.", "shortest_distance_across_A": "The shortest distance between an atom of the substrate and one of the film.", "interface_dipole_eV": "How far joining raises the film's levels against the substrate's, from where a common vacuum level puts them.", "standard_errors": "Rough allowances for tied endings, a field in a slab, charge in r²SCAN's bands or a semimetal's gap on the k-mesh. They aren't statistical, and leave out the method's own error."}, "search": ["the learned potential PET-MAD, with D3's dispersion, relaxed 48 placings of 6 pairs of endings, and has a work of separation of 1.36 J/m² for this one", "PbZrO₃ ends, before relaxing and in one cell of its face, in O₄, Zr₄O₄ at 0.5 Å, Pb₄O₄ at 2.4 Å", "AgAlSe₂ ends, before relaxing and in one cell of its face, in Se, Al at 0.5 Å, Se at 1.1 Å, Al at 1.8 Å"], "other_endings": ["in the same DFT with PbZrO₃ ending in Zr₄O₄, O₄ at 0.5 Å, Pb₄O₄ at 2.3 Å, which ranks 0.02 J/m² behind: valence offset +1.51 eV, conduction offset +0.29 eV, dipole +2.04 eV and work of separation 1.35 J/m², with a bare ionisation energy of 5.78 eV for PbZrO₃ and Al–O nearest across (its joined cell's furthest atom, of Se, moved 0.77 Å)", "in the same DFT with AgAlSe₂ ending in Ag, Se at 0.7 Å, Ag at 1.3 Å, Se at 2.2 Å, which ranks 0.65 J/m² behind: valence offset +0.96 eV, conduction offset −0.26 eV, dipole +1.25 eV and work of separation 0.72 J/m², with a bare ionisation energy of 6.10 eV for AgAlSe₂ and Ag–O nearest across (its joined cell's furthest atom, of Ag, moved 1.48 Å; less sure, for a rearranged joined cell)", "another pair of endings ties with the first, in this ranking or in the potential's alone, so its values could have come first"], "bonding": "shortest distance across 1.76 Å (Al–O, the film's atom first); contacts within 1.17 times their covalent radii and 0.7 Å of both atoms' shortest: Al–O 2.9 per nm² at 1.76–1.77 Å, Se–Zr 5.8 per nm² at 2.69–3.17 Å", "structure": {"cell_A": [[5.88, 0.0, 0.0], [0.0, 11.804, 0.0], [0.0, 0.0, 60.48]], "symbols": "Pb Pb Pb Pb O O O O O O O O Zr Zr Zr Zr O O O O Pb Pb Pb Pb O O O O O O O O Zr Zr Zr Zr O O O O Pb Pb Pb Pb O O O O O O O O Zr Zr Zr Zr O O O O Pb Pb Pb Pb O O O O O O O O Zr Zr Zr Zr O O O O Pb Pb Pb Pb O O O O O O O O Zr Zr Zr Zr O O O O Pb Pb Pb Pb O O O O O O O O Zr Zr Zr Zr O O O O Ag Se Ag Se Al Se Al Se Ag Se Ag Se Al Se Al Se Ag Se Ag Se Al Se Al Se Ag Se Ag Se Al Se Al Se Ag Se Ag Se Al Se Al Se Ag Se Ag Se Al Se Al Se Ag Se Ag Se Al Se Al Se Ag Se Ag Se Al Se Al Se", "substrate_atoms": 120, "positions_from_the_learned_potential_A": [[0.82, 1.59, 7.67], [4.79, 10.03, 8.01], [3.76, 4.32, 7.67], [1.85, 7.67, 8.01], [1.24, 9.85, 7.97], [4.61, 2.26, 8.14], [4.18, 7.85, 7.97], [1.67, 3.64, 8.13], [0.28, 0.32, 9.56], [3.23, 5.58, 9.57], [0.26, 6.09, 9.8], [3.19, 11.62, 9.8], [4.49, 7.27, 9.94], [1.43, 4.41, 10.07], [4.36, 1.49, 10.07], [1.54, 10.44, 9.94], [5.47, 9.19, 10.08], [0.03, 3.01, 10.58], [2.97, 2.89, 10.58], [2.53, 8.52, 10.08], [1.24, 1.54, 12.06], [4.63, 10.25, 12.07], [4.18, 4.36, 12.06], [1.69, 7.46, 12.07], [1.18, 10.56, 12.0], [4.71, 1.02, 12.08], [4.12, 7.15, 12.0], [1.77, 4.88, 12.08], [0.18, 2.82, 13.84], [5.7, 8.99, 13.84], [2.76, 8.72, 13.84], [3.12, 3.09, 13.84], [1.42, 4.43, 14.11], [4.46, 7.37, 14.11], [1.52, 10.34, 14.11], [4.36, 1.47, 14.11], [0.0, 5.9, 14.29], [2.94, 0.0, 14.29], [0.0, 0.0, 14.5], [2.94, 5.9, 14.5], [1.19, 1.45, 16.15], [4.69, 10.35, 16.15], [4.13, 4.45, 16.15], [1.75, 7.35, 16.15], [1.32, 9.95, 16.15], [4.56, 1.86, 16.15], [4.26, 7.76, 16.15], [1.62, 4.04, 16.15], [0.0, 0.0, 17.81], [2.94, 5.9, 17.81], [0.0, 5.9, 18.02], [2.94, 0.0, 18.02], [4.46, 7.37, 18.2], [1.42, 4.43, 18.2], [4.36, 1.47, 18.2], [1.52, 10.34, 18.2], [5.7, 8.99, 18.46], [0.18, 2.82, 18.46], [3.12, 3.09, 18.46], [2.76, 8.72, 18.46], [1.23, 1.52, 20.25], [4.65, 10.28, 20.25], [4.17, 4.38, 20.25], [1.71, 7.42, 20.25], [1.18, 10.69, 20.25], [4.7, 1.11, 20.25], [4.12, 7.01, 20.25], [1.76, 4.79, 20.25], [0.18, 2.82, 22.04], [5.7, 8.99, 22.04], [2.76, 8.72, 22.04], [3.12, 3.09, 22.04], [1.42, 4.43, 22.3], [4.46, 7.37, 22.3], [1.52, 10.34, 22.3], [4.36, 1.47, 22.3], [0.0, 5.9, 22.48], [2.94, 0.0, 22.48], [0.0, 0.0, 22.69], [2.94, 5.9, 22.69], [1.19, 1.45, 24.35], [4.69, 10.35, 24.35], [4.13, 4.45, 24.35], [1.75, 7.35, 24.35], [1.32, 9.95, 24.35], [4.56, 1.86, 24.35], [4.26, 7.76, 24.35], [1.62, 4.04, 24.35], [0.0, 0.0, 26.0], [2.94, 5.9, 26.0], [5.86, 5.89, 26.21], [2.93, 0.0, 26.23], [4.43, 7.37, 26.39], [1.42, 4.44, 26.37], [4.37, 1.47, 26.38], [1.51, 10.34, 26.38], [5.72, 8.95, 26.68], [0.16, 2.84, 26.65], [3.1, 3.05, 26.66], [2.78, 8.75, 26.67], [1.3, 1.55, 28.41], [4.58, 10.24, 28.48], [4.22, 4.39, 28.41], [1.55, 7.49, 28.44], [1.16, 10.73, 28.47], [4.74, 1.08, 28.45], [4.12, 6.97, 28.48], [1.81, 4.82, 28.43], [0.11, 2.87, 30.07], [5.78, 8.88, 30.11], [2.78, 8.77, 29.92], [3.07, 3.05, 30.11], [1.33, 4.43, 30.38], [4.44, 7.39, 30.43], [1.59, 10.36, 30.4], [4.32, 1.54, 30.39], [5.84, 5.9, 30.43], [2.93, 0.06, 30.35], [0.02, 11.65, 31.21], [2.93, 5.98, 31.26], [1.93, 1.02, 52.18], [0.1, 11.31, 52.81], [1.96, 10.06, 51.53], [3.83, 1.85, 50.82], [5.26, 11.73, 50.61], [3.88, 9.95, 49.8], [5.18, 8.08, 49.08], [0.77, 0.38, 48.68], [2.35, 10.3, 47.69], [0.53, 8.5, 47.09], [5.3, 0.8, 46.48], [3.72, 10.73, 45.51], [5.2, 8.95, 45.08], [0.93, 1.23, 44.38], [2.27, 11.22, 43.69], [0.77, 9.43, 43.26], [5.29, 1.66, 42.29], [3.47, 11.66, 41.68], [5.3, 9.87, 41.07], [0.78, 2.09, 40.1], [2.26, 0.31, 39.67], [0.93, 10.29, 38.97], [2.27, 8.48, 38.28], [3.71, 0.79, 37.85], [5.31, 10.72, 36.82], [3.49, 8.88, 36.32], [2.55, 1.28, 35.51], [0.86, 11.19, 34.71], [2.2, 9.27, 34.36], [4.04, 1.64, 33.3], [5.28, 11.42, 32.83], [3.74, 9.6, 32.61], [4.87, 6.92, 52.18], [3.04, 5.41, 52.81], [4.9, 4.16, 51.53], [0.89, 7.75, 50.82], [2.32, 5.83, 50.61], [0.94, 4.04, 49.8], [2.24, 2.18, 49.08], [3.71, 6.28, 48.68], [5.29, 4.39, 47.69], [3.47, 2.6, 47.09], [2.36, 6.7, 46.48], [0.78, 4.83, 45.51], [2.26, 3.04, 45.08], [3.87, 7.13, 44.38], [5.21, 5.31, 43.69], [3.71, 3.53, 43.26], [2.35, 7.56, 42.29], [0.53, 5.76, 41.68], [2.36, 3.97, 41.07], [3.72, 7.99, 40.1], [5.2, 6.21, 39.67], [3.87, 4.39, 38.97], [5.21, 2.58, 38.28], [0.77, 6.7, 37.85], [2.38, 4.81, 36.78], [0.57, 2.94, 36.31], [5.52, 7.31, 35.62], [3.93, 5.37, 34.75], [5.26, 3.47, 34.29], [0.86, 7.61, 33.36], [2.43, 5.86, 32.95], [1.31, 3.74, 32.98]], "relaxed_positions_A": [[0.82, 1.59, 7.67], [4.79, 10.03, 8.01], [3.76, 4.32, 7.67], [1.85, 7.67, 8.01], [1.24, 9.85, 7.97], [4.61, 2.26, 8.14], [4.18, 7.85, 7.97], [1.67, 3.64, 8.13], [0.28, 0.32, 9.56], [3.23, 5.58, 9.57], [0.26, 6.09, 9.8], [3.19, 11.62, 9.8], [4.49, 7.27, 9.94], [1.43, 4.41, 10.07], [4.36, 1.49, 10.07], [1.54, 10.44, 9.94], [5.47, 9.19, 10.08], [0.03, 3.01, 10.58], [2.97, 2.89, 10.58], [2.53, 8.52, 10.08], [1.24, 1.54, 12.06], [4.63, 10.25, 12.07], [4.18, 4.36, 12.06], [1.69, 7.46, 12.07], [1.18, 10.56, 12.0], [4.71, 1.02, 12.08], [4.12, 7.15, 12.0], [1.77, 4.88, 12.08], [0.18, 2.82, 13.84], [5.7, 8.99, 13.84], [2.76, 8.72, 13.84], [3.12, 3.09, 13.84], [1.42, 4.43, 14.11], [4.46, 7.37, 14.11], [1.52, 10.34, 14.11], [4.36, 1.47, 14.11], [0.0, 5.9, 14.29], [2.94, 0.0, 14.29], [0.0, 0.0, 14.5], [2.94, 5.9, 14.5], [1.19, 1.45, 16.15], [4.69, 10.35, 16.15], [4.13, 4.45, 16.15], [1.75, 7.35, 16.15], [1.32, 9.95, 16.15], [4.56, 1.86, 16.15], [4.26, 7.76, 16.15], [1.62, 4.04, 16.15], [0.0, 0.0, 17.81], [2.94, 5.9, 17.81], [0.0, 5.9, 18.02], [2.94, 0.0, 18.02], [4.46, 7.37, 18.2], [1.42, 4.43, 18.2], [4.36, 1.47, 18.2], [1.52, 10.34, 18.2], [5.7, 8.99, 18.46], [0.18, 2.82, 18.46], [3.12, 3.09, 18.46], [2.76, 8.72, 18.46], [1.23, 1.52, 20.25], [4.65, 10.28, 20.25], [4.17, 4.38, 20.25], [1.71, 7.42, 20.25], [1.18, 10.69, 20.25], [4.7, 1.11, 20.25], [4.12, 7.01, 20.25], [1.76, 4.79, 20.25], [0.18, 2.82, 22.04], [5.7, 8.99, 22.04], [2.76, 8.72, 22.04], [3.12, 3.09, 22.04], [1.42, 4.43, 22.3], [4.46, 7.37, 22.3], [1.52, 10.34, 22.3], [4.36, 1.47, 22.3], [0.0, 5.9, 22.48], [2.94, 0.0, 22.48], [0.0, 0.0, 22.69], [2.94, 5.9, 22.69], [1.19, 1.45, 24.35], [4.69, 10.35, 24.35], [4.13, 4.45, 24.35], [1.75, 7.35, 24.35], [1.32, 9.95, 24.35], [4.56, 1.86, 24.35], [4.26, 7.76, 24.35], [1.62, 4.04, 24.35], [0.0, 0.0, 26.0], [2.94, 5.9, 26.0], [5.86, 5.89, 26.2], [2.93, 0.0, 26.22], [4.43, 7.37, 26.4], [1.42, 4.44, 26.38], [4.37, 1.47, 26.39], [1.5, 10.34, 26.39], [5.71, 8.96, 26.67], [0.17, 2.84, 26.64], [3.1, 3.06, 26.64], [2.77, 8.74, 26.65], [1.32, 1.53, 28.42], [4.56, 10.25, 28.48], [4.23, 4.39, 28.41], [1.53, 7.48, 28.44], [1.16, 10.73, 28.47], [4.74, 1.08, 28.45], [4.11, 6.98, 28.48], [1.81, 4.83, 28.42], [0.1, 2.87, 30.04], [5.77, 8.89, 30.09], [2.77, 8.76, 29.92], [3.07, 3.04, 30.08], [1.33, 4.43, 30.37], [4.43, 7.39, 30.43], [1.58, 10.35, 30.41], [4.32, 1.54, 30.39], [5.84, 5.9, 30.39], [2.92, 0.06, 30.32], [0.01, 11.65, 31.19], [2.93, 5.98, 31.25], [1.94, 1.02, 52.19], [0.11, 11.31, 52.82], [1.97, 10.06, 51.54], [3.84, 1.85, 50.83], [5.28, 11.73, 50.61], [3.89, 9.95, 49.81], [5.19, 8.08, 49.09], [0.78, 0.38, 48.69], [2.36, 10.3, 47.7], [0.54, 8.5, 47.1], [5.31, 0.8, 46.49], [3.73, 10.73, 45.52], [5.21, 8.95, 45.09], [0.94, 1.23, 44.39], [2.28, 11.21, 43.7], [0.78, 9.43, 43.27], [5.3, 1.66, 42.29], [3.48, 11.66, 41.69], [5.31, 9.87, 41.08], [0.79, 2.09, 40.11], [2.27, 0.31, 39.68], [0.94, 10.29, 38.98], [2.28, 8.48, 38.29], [3.73, 0.79, 37.86], [5.33, 10.71, 36.82], [3.5, 8.86, 36.31], [2.57, 1.29, 35.54], [0.88, 11.19, 34.68], [2.21, 9.26, 34.36], [4.02, 1.63, 33.29], [5.29, 11.43, 32.83], [3.74, 9.61, 32.6], [4.88, 6.92, 52.19], [3.05, 5.41, 52.82], [4.91, 4.16, 51.54], [0.9, 7.75, 50.83], [2.34, 5.82, 50.61], [0.95, 4.04, 49.81], [2.25, 2.18, 49.09], [3.72, 6.28, 48.69], [5.3, 4.39, 47.7], [3.48, 2.6, 47.1], [2.37, 6.7, 46.49], [0.79, 4.83, 45.52], [2.27, 3.04, 45.09], [3.88, 7.13, 44.39], [5.22, 5.31, 43.7], [3.73, 3.53, 43.27], [2.36, 7.56, 42.29], [0.54, 5.76, 41.69], [2.37, 3.97, 41.08], [3.73, 7.99, 40.11], [5.21, 6.21, 39.68], [3.88, 4.39, 38.98], [5.22, 2.57, 38.29], [0.78, 6.7, 37.86], [2.39, 4.79, 36.79], [0.56, 2.93, 36.3], [5.57, 7.31, 35.62], [3.94, 5.38, 34.74], [5.26, 3.46, 34.29], [0.87, 7.61, 33.33], [2.43, 5.85, 32.94], [1.3, 3.73, 32.97]], "largest_force_eV_per_A": 0.044}, "run_times": ["structure search with the learned potential PET-MAD and D3 (184 atoms): 651 s on 16 vCPUs (AMD EPYC).", "r²SCAN+rVV10 potentials and edges of a bulk crystal in our DFT code, 2 runs (8 to 40 atoms): 6 to 16 s each on 16 vCPUs (AMD EPYC, Intel Xeon).", "HSE06 band edges of a bulk crystal in our DFT code (40 atoms): 50 s on 60 vCPUs (AMD EPYC).", "HSE06 band edges of a bulk crystal in our DFT code (8 atoms): 9 s on 16 vCPUs (AMD EPYC).", "r²SCAN+rVV10 relaxation of a slab in our DFT code, 7 runs (64 to 184 atoms): 81 to 1,073 s each on 16 vCPUs (AMD EPYC, Intel Xeon).", "r²SCAN+rVV10 single point of a slab in our DFT code, 7 runs (64 to 184 atoms): 56 to 303 s each on 16 vCPUs (AMD EPYC, Intel Xeon)."]}